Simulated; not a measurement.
{"formula": "Cs3Ga4Al5", "space_group": "I-4m2", "property": "effective masses", "method": {"name": "r²SCAN without spin–orbit coupling or phonons, as the bare bands' conductivity masses, averaged over each edge's carriers at 300 K", "program": "The DFT code and BoltzTraP2 26.3.1"}, "notes": ["A carrier's mass is the harmonic mean over directions.", "The distance to the next band is the least at one k-point, among the states within 0.1 eV of the edge.", "Coordinates of k are in the reciprocal axes of the conventional cell."], "caution": "Some of these results are doubtful; see the notes after them.", "structure": {"cell": {"a": 6.469, "c": 15.398}, "sites": [["Cs", "2a", 0, 0, 0], ["Cs", "4f", 0, 0.5, 0.1259], ["Ga", "8i", 0.3097, 0, 0.3887], ["Al", "2b", 0, 0, 0.5], ["Al", "8i", 0.2137, 0, 0.2229]], "relaxed_in": "r²SCAN", "starting_structure": "a guess, made by putting other elements into another crystal's structure, and relaxing or resizing it with learned potentials"}, "values": {"electron_mass_mₑ": 0.4, "electron_masses_by_direction_mₑ": {"in the ab plane": 0.42, "along c": 0.37}, "electron_density_of_states_mass_mₑ": 0.4, "effective_density_of_conduction_states_at_300_K_per_cm3": 6.4e+18, "conduction_bottom_at": "zone-boundary point k = (0, 0, 1)", "distance_to_the_next_conduction_band_eV": 1.22, "hole_mass_mₑ": 0.34, "hole_masses_by_direction_mₑ": {"in the ab plane": 0.25, "along c": 1.1}, "hole_density_of_states_mass_mₑ": 1.3, "effective_density_of_valence_states_at_300_K_per_cm3": 3.9e+19, "valence_top_at": "near k = (0.38, 0.38, 0)", "distance_to_the_next_valence_band_eV": 0.37}, "ground_state": {"method": "r²SCAN", "program": "dft", "energy_above_hull_meV_per_atom": 0, "magnetic_order": "none"}, "notes_on_the_results": {"notes": ["The gap of these bands, 0.12 eV, is well under HSE06's with spin–orbit coupling, 0.31, so a light band's mass is probably too light.", "The remaining notes are on the crystal's structure and ground state.", "In r²SCAN, a gap as narrow as this crystal's is often half the real one, or less."], "on_the_method": {"known_error": "These bands' gap is far from HSE06's, which our tests don't cover, and a light band's mass can then be off by a factor of two or more."}}, "run_times": {"this_property": ["r²SCAN single point with band energies (12 atoms, 75 k-points, bands at 27 k-points): 16 s on 4 vCPUs (Intel Xeon).", "r²SCAN single point with band energies, 5 runs (12 atoms, 75 k-points): from 9 s (bands at 254 k-points) to 33 s (bands at 320 k-points) on 16 vCPUs, summing to 1.9 min.", "BoltzTraP2, band interpolation and Boltzmann transport (12 atoms, 3 bands, 660 irreducible k-points): 10 s on 4 vCPUs (AMD EPYC).", "Together these used 31 vCPU-minutes."]}}